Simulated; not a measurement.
{"material": "Fm-3m Pd(110) on P-4m2 Ga₂AsP(100) [zincblende (110)]", "family": "metals on semiconductors and insulators", "design": {"substrate": "Ga2AsP", "film": "Pd", "fit": 1}, "method": "One abrupt interface between two stoichiometric slabs in vacuum, at 0 K, with the film strained to the substrate. Indices are on the axes of each space group's standard setting. Each crystal was relaxed beforehand in r²SCAN+rVV10 in VASP. The learned potential PET-MAD ranked its faces and endings, and with D3 chose the arrangement, and but for magnetic metals and some other magnets set the film's thinning and inner displacements and each slab's far face, which DFT holds as they are. r²SCAN+rVV10 in our DFT code (PAW, 480 eV, dipole correction) relaxed up to 6 Å on each side of the interface, and the same atoms of each slab alone, for up to three pairs of endings. The values are those of the pair with the highest work of separation less the cost of its two cuts, which is the potential's less what the bare slabs gain in DFT. Band edges are those of the unstrained bulk crystals in HSE06, plus any spin–orbit shift from r²SCAN in VASP, lined up by the atoms' potentials in each slab's middle, and followed to the interface along any field there.", "check_against_measurements": {"summary": "The barriers were compared with published measurements on 249 pairs, whatever face was measured and with a pair's two barriers related by its measured gap, and were 0.45 eV off for electrons and 0.53 for holes (root mean square), with the largest misses on wide gaps. Their differences between two substrates under one metal beat predicting none, though for electrons only narrowly without the gaps of over 5 eV, but those between two metals on one substrate didn't: they were 0.44 eV off against 0.38, though 70% of those measured at 0.2 eV or more had the right sign. The works were compared with those of 62 pairs, mostly from liquid drops on ceramics or glass and then raised by 28% (the median by which the solid metals' calculated surface energies exceed their liquids' measured surface tensions), and were 0.76 J/m² too high on average, most of all on nitrides, SiC and diamond, and their differences were worse than predicting none (1.04 against 0.54 J/m²). The dipole is unchecked. Where two metals' barriers were calculated to differ by 0.65 eV or more, the measured difference was typically a third of that, so a ranking of metals is the calculation's, and may not hold in real contacts. The 25 electron barriers that were calculated at 0.6 eV or less, with 1.5 eV or more for holes, were 0.5 eV too low on average. About a fifth of the library was added after this comparison: most of its magnets, ordered alloys and semimetals, every crystal of over 24 atoms, and those with Pr, Nd or a noble gas. Eleven electron barriers with those metals, seven of them Cr's, were then 0.77 eV off, or 0.43 without Cr on BN, which was 2.2 eV too low. Three more were stopped unfinished.", "properties": {"electron barrier": {"bar": "missed, with an error in a change of substrate of 0.63 eV, against a bar of 0.40 and 1.31 for predicting no change", "least_change_taken_as_resolved": "0.65 eV"}, "hole barrier": {"bar": "missed, with an error in a change of substrate of 0.80 eV, against a bar of 0.40 and 1.71 for predicting no change", "least_change_taken_as_resolved": "0.8 eV"}}, "failed": {"a barrier's change between two metals on one substrate": "an error of 0.44 eV, against a bar of 0.40 and 0.38 for predicting no change", "work of separation": "an error in a change of 1.04 J/m², against a bar of 0.45 and 0.54 for predicting no change"}}, "known_limit": "Against measurements of liquid metals on crystals with a gap, this method's works of separation did worse than predicting no change. They are those of ideal, clean faces, and can be many times the measured ones, above all on diamond, SiC and nitrides.", "warnings": ["Under this face, Ga₂AsP's ordered cell has planes with unlike shares of As and P, where a random alloy's are alike. So its bare levels and the values belong to this ordering and ending, and needn't be the alloy's.", "Ga₂AsP is a small ordered cell, which stands for a crystal whose mixed atoms are usually disordered. Its gap and band edges may differ from a random one's by a few tenths of an eV.", "Nothing tests how far the two crystals would react in time, or whether this interface could be grown. Other faces, endings or oxygen contents can give very different values."], "caution": "Some of these results are doubtful; see the notes after them.", "substrate": {"formula": "Ga2AsP", "space_group": "P-4m2", "lattice_lengths_A": [3.912, 3.912, 5.561], "face": "(100)", "cells_in_the_ending": 1, "outer_planes_before_relaxing": "GaAs, GaP at 2.0 Å", "on_the_relaxed_bare_face": "each element's outermost atom lies at a depth of 0.0 Å for As, 0.7 Å for Ga and 2.3 Å for P", "hse06_gap_eV": 1.76, "r2scan_rvv10_gap_without_spin_orbit_coupling_eV": 1.45, "spin_orbit_coupling_included": true, "bare_ionisation_energy_eV": 5.38, "bare_electron_affinity_eV": 3.62}, "film": {"formula": "Pd", "space_group": "Fm-3m", "lattice_lengths_A": [3.897, 3.897, 3.897], "face": "(110)", "cells_in_the_ending": 1, "outer_planes_before_relaxing": "Pd, Pd at 1.4 Å, Pd at 2.8 Å", "note": "The lattice lengths are the unstrained crystal's, and the bare levels the strained film's.", "bare_work_function_eV": 4.83}, "fit": "2 cells of Pd(110) on 1 of Ga₂AsP(100), with [001] along [010], in 21.8 Å² and 42 atoms; the film is strained by +0.9% and +0.4% in the plane and −0.3% along its normal", "values": {"electron_barrier_eV": 1.12, "hole_barrier_eV": 0.64, "work_of_separation_J_per_m2": 3.04, "shortest_distance_across_A": 2.45, "interface_dipole_eV": 0.08}, "standard_errors": {}, "definitions": {"electron_barrier_eV": "The substrate's conduction edge less the Fermi level.", "hole_barrier_eV": "The Fermi level less the substrate's valence edge.", "work_of_separation_J_per_m2": "The energy to part the interface into two relaxed slabs, with the film still strained.", "shortest_distance_across_A": "The shortest distance between an atom of the substrate and one of the film.", "interface_dipole_eV": "How far joining raises the film's levels against the substrate's, from where a common vacuum level puts them."}, "search": ["the learned potential PET-MAD, with D3's dispersion, relaxed 32 placings of 2 pairs of endings, and has a work of separation of 3.17 J/m² for this one", "Ga₂AsP ends, before relaxing and in one cell of its face, in GaAs, GaP at 2.0 Å", "Ga₂AsP's indices are on its ordered cell's axes, and its (100) is the (110) face of its parent zincblende"], "other_endings": ["in the same DFT with Ga₂AsP ending in GaP, GaAs at 2.0 Å, which ranks 0.36 J/m² behind: electron barrier 1.22 eV, hole barrier 0.54 eV, dipole −0.03 eV and work of separation 2.68 J/m², with a bare ionisation energy of 5.40 eV for Ga₂AsP and Pd–P nearest across (its joined cell's furthest atom, of P, moved 0.13 Å)"], "bonding": "shortest distance across 2.45 Å (Pd–As, the film's atom first); contacts within 1.17 times their covalent radii and 0.7 Å of both atoms' shortest: Pd–As 23.0 per nm² at 2.45–2.62 Å, Pd–Ga 27.6 per nm² at 2.47–2.74 Å", "structure": {"cell_A": [[3.912, 0.0, 0.0], [0.0, 5.561, 0.0], [0.0, 0.0, 48.0]], "symbols": "Ga P Ga As Ga P Ga As Ga P Ga As Ga P Ga As Ga P Ga As Ga P Ga As Pd Pd Pd Pd Pd Pd Pd Pd Pd Pd Pd Pd Pd Pd Pd Pd Pd Pd", "substrate_atoms": 24, "positions_from_the_learned_potential_A": [[3.91, 1.81, 7.72], [1.96, 2.95, 7.18], [1.96, 4.12, 9.25], [0.0, 5.55, 9.29], [0.0, 1.44, 11.26], [1.96, 2.8, 11.25], [1.96, 4.12, 13.21], [0.0, 0.0, 13.21], [0.0, 1.44, 15.16], [1.96, 2.78, 15.16], [1.96, 4.12, 17.12], [0.0, 0.0, 17.12], [0.0, 1.44, 19.08], [1.96, 2.78, 19.08], [1.96, 4.12, 21.03], [0.0, 0.0, 21.03], [0.0, 1.44, 22.99], [1.96, 2.78, 22.99], [1.95, 4.19, 24.86], [3.91, 0.01, 25.0], [3.91, 1.45, 26.98], [1.95, 2.71, 26.64], [1.93, 3.14, 28.89], [1.92, 0.18, 28.94], [3.88, 4.34, 40.82], [1.93, 0.17, 39.57], [3.88, 4.35, 38.16], [1.93, 0.18, 36.8], [3.88, 4.35, 35.46], [1.93, 0.18, 34.09], [3.88, 4.35, 32.75], [1.93, 0.2, 31.37], [3.88, 4.37, 29.95], [3.88, 1.56, 40.82], [1.93, 2.96, 39.57], [3.88, 1.57, 38.16], [1.93, 2.96, 36.8], [3.88, 1.57, 35.46], [1.93, 2.95, 34.08], [3.88, 1.57, 32.71], [1.93, 2.94, 31.35], [3.88, 1.59, 29.7]], "relaxed_positions_A": [[3.91, 1.81, 7.72], [1.96, 2.95, 7.18], [1.96, 4.12, 9.25], [0.0, 5.55, 9.29], [0.0, 1.44, 11.26], [1.96, 2.8, 11.25], [1.96, 4.12, 13.21], [0.0, 0.0, 13.21], [0.0, 1.44, 15.16], [1.96, 2.78, 15.16], [1.96, 4.12, 17.12], [0.0, 0.0, 17.12], [0.0, 1.44, 19.08], [1.96, 2.78, 19.08], [1.96, 4.12, 21.03], [0.0, 0.0, 21.03], [0.0, 1.44, 22.99], [1.96, 2.78, 22.99], [1.95, 4.18, 24.86], [3.91, 0.01, 24.99], [3.92, 1.45, 26.97], [1.96, 2.73, 26.66], [1.93, 3.16, 28.93], [1.92, 0.16, 28.97], [3.89, 4.35, 40.89], [1.93, 0.18, 39.63], [3.89, 4.36, 38.23], [1.93, 0.18, 36.86], [3.88, 4.35, 35.53], [1.93, 0.19, 34.14], [3.88, 4.36, 32.81], [1.93, 0.21, 31.42], [3.89, 4.36, 30.05], [3.89, 1.57, 40.89], [1.93, 2.96, 39.63], [3.89, 1.58, 38.23], [1.93, 2.96, 36.86], [3.88, 1.57, 35.53], [1.93, 2.96, 34.14], [3.88, 1.58, 32.76], [1.93, 2.94, 31.39], [3.88, 1.58, 29.71]], "largest_force_eV_per_A": 0.012}, "notes_on_the_results": {"warnings": ["The joined cell has rearranged, moving an atom of As in Ga₂AsP by 2.0 Å, and another search could end elsewhere."]}, "run_times": ["structure search with the learned potential PET-MAD and D3 (42 atoms): 125 s on 16 vCPUs (AMD EPYC).", "r²SCAN+rVV10 potentials and edges of a bulk crystal in our DFT code (4 atoms): 7 s on 16 vCPUs (Intel Xeon).", "HSE06 band edges of a bulk crystal in our DFT code (4 atoms): 6 s on 16 vCPUs (AMD EPYC).", "r²SCAN+rVV10 relaxation of a slab in our DFT code, 5 runs (18 to 42 atoms): 23 to 178 s each on 16 vCPUs (AMD EPYC, Intel Xeon).", "r²SCAN+rVV10 single point of a slab in our DFT code, 5 runs (18 to 42 atoms): 22 to 102 s each on 16 vCPUs (AMD EPYC, Intel Xeon)."]}